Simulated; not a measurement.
{"series": "Wet etching by ClO⁻, as an oxidant, with 3 further water molecules: Si(GeH₃)–GeH₃, with H or OH on the centre", "what_changes": "the number of OH groups on the centre", "about": "These values are gathered from the members' own records, and the series may have further members that aren't given here. A pair of members is compared in the methods that have both. The methods disagree on it if two put it in opposite orders, each by more than any stated margin, and it's otherwise too close to tell if one is within that margin. Signs are counted likewise. A percentage is null where the mean size is within the margin. Agreement between methods doesn't show that they're right.", "quantities": [{"quantity": "the free-energy barrier at 25 °C, in kJ/mol, as the largest rise from the separate reactants, their complex or an intermediate", "methods_and_checks": ["Each cluster is a free molecule, whose name gives the bond that breaks after a dash, or as atoms 1 and 2 of its SMILES, and one step's rate isn't a film's etch rate. The functionals' values are def2-TZVPD single points by PySCF 2.15.1, in SMD water unless another continuum is named, on B3LYP-D4's structures, which a learned potential proposed, and with B3LYP-D4's vibrations. Any CCSD(T) is Psi4 1.11's DLPNO, with MP2's correction to the basis limit and ωB97M-V's solvation. The separate reactants are the cluster alone, and the etchant with its waters, each at 1 mol/L but for water, which is pure. Every method's barrier is along the path whose top is the lowest found by ωB97M-V, though it may start from a minimum beside that path, and every method's highest free energy is on that same path, which needn't be the lowest by the other methods. These calculations missed their check against measurements. ωB97M-V's barriers are 13 kJ/mol (17%) off on average for molecules in water, and order 49 of 53 clearly different pairs rightly, but its differences are about as far off as the measured ones are large. Against films' etch rates it's 27 kJ/mol (30%) off for Si, Ge and their compounds, and 44 (54%) too low for metals' oxides. It orders only 24 of 35 clear pairs of films rightly, and wrongly makes nitride faster than silica in dilute HF, and Ge slower than Si in H₂O₂.", "The products' complex is the lowest oxidised form that was found, which may lie further steps beyond the last saddle.", "The search sought only the transfer of the oxidant's O, and not of its Cl, which may be much faster."], "members": [{"member": "SiH₂(GeH₃)–GeH₃", "note": "Oxidation in several steps.", "ωB97M-V": 60.3, "PBE0-D3(BJ)": 51.1, "LC-ωPBE-D3(BJ)": 85.2, "ωB97M-V in C-PCM": 55.0}, {"member": "SiH(GeH₃)(OH)–GeH₃", "note": "Oxidation in one step.", "ωB97M-V": 39.4, "r²SCAN-D4": 38.7, "LC-ωPBE-D3(BJ)": 47.3, "ωB97M-V in C-PCM": 36.6}, {"member": "Si(GeH₃)(OH)₂–GeH₃", "note": "Oxidation in several steps. Its record lists a doubt.", "ωB97M-V": 40.0, "PBE0-D3(BJ)": 45.0, "r²SCAN-D4": 37.3, "LC-ωPBE-D3(BJ)": 59.4, "ωB97M-V in C-PCM": 38.5}]}, {"quantity": "the path's highest free energy above the separate reactants at 25 °C, in kJ/mol", "methods_and_checks": ["Each cluster is a free molecule, whose name gives the bond that breaks after a dash, or as atoms 1 and 2 of its SMILES, and one step's rate isn't a film's etch rate. The functionals' values are def2-TZVPD single points by PySCF 2.15.1, in SMD water unless another continuum is named, on B3LYP-D4's structures, which a learned potential proposed, and with B3LYP-D4's vibrations. Any CCSD(T) is Psi4 1.11's DLPNO, with MP2's correction to the basis limit and ωB97M-V's solvation. The separate reactants are the cluster alone, and the etchant with its waters, each at 1 mol/L but for water, which is pure. Every method's barrier is along the path whose top is the lowest found by ωB97M-V, though it may start from a minimum beside that path, and every method's highest free energy is on that same path, which needn't be the lowest by the other methods. These calculations missed their check against measurements. ωB97M-V's barriers are 13 kJ/mol (17%) off on average for molecules in water, and order 49 of 53 clearly different pairs rightly, but its differences are about as far off as the measured ones are large. Against films' etch rates it's 27 kJ/mol (30%) off for Si, Ge and their compounds, and 44 (54%) too low for metals' oxides. It orders only 24 of 35 clear pairs of films rightly, and wrongly makes nitride faster than silica in dilute HF, and Ge slower than Si in H₂O₂.", "The products' complex is the lowest oxidised form that was found, which may lie further steps beyond the last saddle.", "The search sought only the transfer of the oxidant's O, and not of its Cl, which may be much faster."], "members": [{"member": "SiH₂(GeH₃)–GeH₃", "ωB97M-V": 60.3, "PBE0-D3(BJ)": 51.1, "LC-ωPBE-D3(BJ)": 85.2, "ωB97M-V in C-PCM": 55.0}, {"member": "SiH(GeH₃)(OH)–GeH₃", "ωB97M-V": 39.4, "r²SCAN-D4": 38.7, "LC-ωPBE-D3(BJ)": 47.3, "ωB97M-V in C-PCM": 36.6}, {"member": "Si(GeH₃)(OH)₂–GeH₃", "ωB97M-V": 40.0, "PBE0-D3(BJ)": 45.0, "r²SCAN-D4": 37.3, "LC-ωPBE-D3(BJ)": 59.4, "ωB97M-V in C-PCM": 38.5}]}]}